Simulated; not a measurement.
{"formula": "KOsOF4", "space_group": "C2/m", "property": "Bader charges", "method": {"name": "r²SCAN, with Bader's analysis of the density", "program": "our DFT code", "known_error": "In our tests on over 100 crystals, our DFT code's and VASP's mean charges of an element differed by 0.01 e in the median, and by about 0.3 e at most, in perchlorates, where our DFT code's match a calculation with all the electrons."}, "notes": ["A Bader charge is not an oxidation state: in a salt it's usually smaller, and in an alloy it also counts how the atoms share the space.", "Our own script averages the atoms' charges, and gives any maximum of the density on a bond between two like atoms of a non-metal or metalloid to those atoms.", "The values leave out spin–orbit coupling.", "The remaining notes are on the crystal's structure and ground state.", "With spin–orbit coupling a gap in r²SCAN is usually too narrow, so it needn't be nearer the real one than the gap without.", "The magnetic orders were compared without spin–orbit coupling, which is strong on Os, and can change which is lowest.", "r²SCAN can choose the wrong magnetic order, or give one to a crystal that really has none."], "caution": "The crystal's structure or ground state is in some doubt; see the notes after the results.", "values": {"mean_charges_e": {"K": 0.92, "Os": 2.62, "O": -0.94, "F": -0.65}, "mean_basin_volumes_Å3": {"K": 18.6, "Os": 10.5, "O": 12.7, "F": 14.4}}, "structure": {"cell": {"a": 9.191, "b": 3.721, "c": 6.397, "beta": 114.44}, "sites": [["K", "2a", 0, 0, 0], ["Os", "2d", 0, 0.5, 0.5], ["O", "2c", 0, 0, 0.5], ["F", "4i", 0.3305, 0, 0.1965], ["F", "4i", 0.3642, 0, 0.6612]], "relaxed_in": "r²SCAN", "starting_structure": "a guess, made by putting other elements into another crystal's structure, and relaxing or resizing it with learned potentials"}, "ground_state": {"method": "r²SCAN", "program": "our DFT code", "energy_above_hull_meV_per_atom": 0, "magnetic_order": "antiferromagnetic"}, "notes_on_the_results": {"notes": ["The remaining notes are on the crystal's structure and ground state.", "Without a U, the gap in r²SCAN of a compound with moments on an open d shell can be several times too narrow."]}, "run_times": {"this_property": ["Our DFT code, r²SCAN single point with Bader charges (14 atoms, 200 k-points, spin-polarised): 48 s on 16 vCPUs (Intel Xeon)."]}}